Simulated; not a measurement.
{"formula": "Ta2Mo9", "space_group": "C2/m", "property": "plasma frequency and Fermi velocity", "method": {"name": "r²SCAN", "program": "The DFT code and BoltzTraP2 26.3.1", "known_error": "In our tests on 28 metals, its plasma frequencies missed the measured ones by 13% in the median and were mostly too high, most of all in the magnets Fe and FeSn, at 1.7 and 2.6 times the measured."}, "notes": ["BoltzTraP2 interpolated the bands from 7352 irreducible k-points. The sums over the Fermi surface are at 300 K, without spin–orbit coupling. The plasma frequency is Drude's, unscreened. All electrons are taken to have one mean free path λ, which isn't calculated. Correlations that make electrons heavier are left out."], "values": {"plasma_frequency_eV": 6.4, "rms_fermi_velocity_1e5_m_per_s": 7.31, "resistivity_times_mean_free_path_1e-16_ohm_m2": 9.55, "lowest_plasma_frequency_eV": 6.09, "highest_plasma_frequency_eV": 6.6, "resistivity_times_mean_free_path_along_best_axis_1e-16_ohm_m2": 9.31, "resistivity_times_mean_free_path_along_worst_axis_1e-16_ohm_m2": 10.1}, "structure": {"cell": {"a": 16.2, "b": 3.173, "c": 7.097, "beta": 105.18}, "sites": [["Ta", "4i", 0.0909, 0, 0.4552], ["Mo", "2a", 0, 0, 0], ["Mo", "4i", 0.1815, 0, 0.9098], ["Mo", "4i", 0.2708, 0, 0.3609], ["Mo", "4i", 0.3619, 0, 0.8205], ["Mo", "4i", 0.4535, 0, 0.2658]], "relaxed_in": "r²SCAN", "starting_structure": "a guess, made by putting other elements into another crystal's structure, and relaxing or resizing it with learned potentials"}, "ground_state": {"method": "r²SCAN", "program": "dft", "energy_above_hull_meV_per_atom": 1, "magnetic_order": "none"}, "notes_on_the_results": {"notes": ["The plasma frequency is 6.60 eV along b, 6.50 at 24° from [10−1] and 6.09 at 19° from [101], with a root mean square of 6.40. On their own k-mesh, these sums have 0.47 states per eV and atom at the Fermi level.", "The resistivity times λ is 10.1 × 10⁻¹⁶ Ω m² at 21° from [101] and 9.31 across that direction, with a harmonic mean of 9.55."]}, "run_times": {"this_property": ["r²SCAN single point with band energies, 17 runs (11 atoms, 288 k-points): from 11 s (bands at 128 k-points) to 33 s (bands at 1,051 k-points) on 16 vCPUs (AMD EPYC), summing to 6.8 min.", "BoltzTraP2, band interpolation and Boltzmann transport, 4 runs (11 atoms, 9 bands): from 13 s (128 irreducible k-points) to 67 s (2,806 irreducible k-points) on 4 vCPUs (AMD EPYC), summing to 1.9 min.", "BoltzTraP2, band interpolation and Boltzmann transport (11 atoms, 9 bands, 7,352 irreducible k-points): 2.3 min on 32 vCPUs (AMD EPYC).", "Together these used 3.2 vCPU-hours."]}}